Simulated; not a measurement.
{"series": "Diffusion of N along the (10-13)[1-210] symmetric tilt boundary of metals", "what_changes": "the host", "about": "These values are gathered from the members' own records, and the series may have further members that aren't given here. A pair of members is compared in the methods that have both. The methods disagree on it if two put it in opposite orders, each by more than any stated margin, and it's otherwise too close to tell if one is within that margin. Signs are counted likewise. A percentage is null where the mean size is within the margin. Agreement between methods doesn't show that they're right.", "quantities": [{"quantity": "activation energy in the easiest direction, in eV", "methods_and_checks": [{"for": ["Co (hcp)"], "about": "Each activation energy counts from the lowest state in its own cell, so a boundary that binds the mover can have a higher one than the crystal and still carry more. H, B, C, N and O were made to travel only as interstitials. This sort missed its lab check, of activation energies in metals. Differences between guests in one metal were off by 0.41 eV, or 148% of their measured size. Differences between metals' self-diffusion were off by 0.50 eV, or 54% of their measured size. Most guests' measurements are of the triple product, which includes segregation, and were compared with the route's top over the guest in the perfect crystal. The median of three of our higher-energy boundaries stood for a polycrystal. Each was taken in its easiest direction, though a real polycrystal needs the harder ones too."}, {"for": ["Ru (hcp)"], "about": "r²SCAN forms and saddles in the DFT code, from a learned potential's search, with the other methods as single points on those structures, scaled to their own lattices. They're at 0 K, with one defect in a small periodic cell. Each activation energy counts from the lowest state in its own cell, so a boundary that binds the mover can have a higher one than the crystal and still carry more. H, B, C, N and O were made to travel only as interstitials. This sort missed its lab check, of activation energies in metals. Differences between guests in one metal were off by 0.41 eV, or 148% of their measured size. Differences between metals' self-diffusion were off by 0.50 eV, or 54% of their measured size. Most guests' measurements are of the triple product, which includes segregation, and were compared with the route's top over the guest in the perfect crystal. The median of three of our higher-energy boundaries stood for a polycrystal. Each was taken in its easiest direction, though a real polycrystal needs the harder ones too."}], "members": [{"member": "Co (hcp)"}, {"member": "Ru (hcp)", "r²SCAN": 1.35, "PBEsol": 1.42, "RPBE": 1.24}]}, {"quantity": "segregation energy of the lowest state, in eV (negative where it's bound)", "methods_and_checks": [{"for": ["Co (hcp)"], "about": "Each activation energy counts from the lowest state in its own cell, so a boundary that binds the mover can have a higher one than the crystal and still carry more. H, B, C, N and O were made to travel only as interstitials. This sort missed its lab check, of activation energies in metals. Differences between guests in one metal were off by 0.41 eV, or 148% of their measured size. Differences between metals' self-diffusion were off by 0.50 eV, or 54% of their measured size. Most guests' measurements are of the triple product, which includes segregation, and were compared with the route's top over the guest in the perfect crystal. The median of three of our higher-energy boundaries stood for a polycrystal. Each was taken in its easiest direction, though a real polycrystal needs the harder ones too."}, {"for": ["Ru (hcp)"], "about": "r²SCAN forms and saddles in the DFT code, from a learned potential's search, with the other methods as single points on those structures, scaled to their own lattices. They're at 0 K, with one defect in a small periodic cell. Each activation energy counts from the lowest state in its own cell, so a boundary that binds the mover can have a higher one than the crystal and still carry more. H, B, C, N and O were made to travel only as interstitials. This sort missed its lab check, of activation energies in metals. Differences between guests in one metal were off by 0.41 eV, or 148% of their measured size. Differences between metals' self-diffusion were off by 0.50 eV, or 54% of their measured size. Most guests' measurements are of the triple product, which includes segregation, and were compared with the route's top over the guest in the perfect crystal. The median of three of our higher-energy boundaries stood for a polycrystal. Each was taken in its easiest direction, though a real polycrystal needs the harder ones too."}], "members": [{"member": "Co (hcp)"}, {"member": "Ru (hcp)", "r²SCAN": -1.35, "PBEsol": -1.34, "RPBE": -1.26}]}, {"quantity": "activation energy in the easiest direction less the perfect crystal's, in eV", "methods_and_checks": [{"for": ["Co (hcp)"], "about": "Each activation energy counts from the lowest state in its own cell, so a boundary that binds the mover can have a higher one than the crystal and still carry more. H, B, C, N and O were made to travel only as interstitials. This sort missed its lab check, of activation energies in metals. Differences between guests in one metal were off by 0.41 eV, or 148% of their measured size. Differences between metals' self-diffusion were off by 0.50 eV, or 54% of their measured size. Most guests' measurements are of the triple product, which includes segregation, and were compared with the route's top over the guest in the perfect crystal. The median of three of our higher-energy boundaries stood for a polycrystal. Each was taken in its easiest direction, though a real polycrystal needs the harder ones too."}, {"for": ["Ru (hcp)"], "about": "r²SCAN forms and saddles in the DFT code, from a learned potential's search, with the other methods as single points on those structures, scaled to their own lattices. They're at 0 K, with one defect in a small periodic cell. Each activation energy counts from the lowest state in its own cell, so a boundary that binds the mover can have a higher one than the crystal and still carry more. H, B, C, N and O were made to travel only as interstitials. This sort missed its lab check, of activation energies in metals. Differences between guests in one metal were off by 0.41 eV, or 148% of their measured size. Differences between metals' self-diffusion were off by 0.50 eV, or 54% of their measured size. Most guests' measurements are of the triple product, which includes segregation, and were compared with the route's top over the guest in the perfect crystal. The median of three of our higher-energy boundaries stood for a polycrystal. Each was taken in its easiest direction, though a real polycrystal needs the harder ones too."}], "members": [{"member": "Co (hcp)"}, {"member": "Ru (hcp)", "r²SCAN": 0.35, "PBEsol": 0.36, "RPBE": 0.36}]}, {"quantity": "activation energy of that mover's dilute flux in the easiest direction less the perfect crystal's, in eV (with the segregation energy counted)", "methods_and_checks": [{"for": ["Co (hcp)"], "about": "Each activation energy counts from the lowest state in its own cell, so a boundary that binds the mover can have a higher one than the crystal and still carry more. H, B, C, N and O were made to travel only as interstitials. This sort missed its lab check, of activation energies in metals. Differences between guests in one metal were off by 0.41 eV, or 148% of their measured size. Differences between metals' self-diffusion were off by 0.50 eV, or 54% of their measured size. Most guests' measurements are of the triple product, which includes segregation, and were compared with the route's top over the guest in the perfect crystal. The median of three of our higher-energy boundaries stood for a polycrystal. Each was taken in its easiest direction, though a real polycrystal needs the harder ones too."}, {"for": ["Ru (hcp)"], "about": "r²SCAN forms and saddles in the DFT code, from a learned potential's search, with the other methods as single points on those structures, scaled to their own lattices. They're at 0 K, with one defect in a small periodic cell. Each activation energy counts from the lowest state in its own cell, so a boundary that binds the mover can have a higher one than the crystal and still carry more. H, B, C, N and O were made to travel only as interstitials. This sort missed its lab check, of activation energies in metals. Differences between guests in one metal were off by 0.41 eV, or 148% of their measured size. Differences between metals' self-diffusion were off by 0.50 eV, or 54% of their measured size. Most guests' measurements are of the triple product, which includes segregation, and were compared with the route's top over the guest in the perfect crystal. The median of three of our higher-energy boundaries stood for a polycrystal. Each was taken in its easiest direction, though a real polycrystal needs the harder ones too."}], "members": [{"member": "Co (hcp)"}, {"member": "Ru (hcp)", "r²SCAN": -1.0, "PBEsol": -0.98, "RPBE": -0.89}]}]}